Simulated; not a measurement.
{"property": "local vibrational modes of a defect", "host": "SiGe, ordered as zinc blende (the real alloy is random)", "formula": "SiGe", "defect": "an interstitial H paired with an interstitial O", "symbol": "H_i–O_i", "charge": "+1", "space_group_of_the_host": "F-43m", "series": ["Local modes of an interstitial H paired with another defect, in SiGe, ordered as zinc blende (the real alloy is random)", "Local modes of H_i–O_i in SiGe, ordered as zinc blende (the real alloy is random), by charge", "Local modes of H_i–O_i(+1) across hosts"], "method": "Every value is calculated by DFT, and not measured, in the plane-wave PAW program VASP 6.6.1, and is in the meta-GGA r²SCAN unless it's under another method's name. The cell has 64 sites, on the lattice of r²SCAN in our DFT code, with a shifted 2×2×2 k-mesh, a cutoff of 500 eV and the PAW files Ge_d, H_GW, O_GW_new and Si. Its charge has a uniform background, and its forces no correction for that. Each run began with a rough one in PBEsol, from neutral atoms, whose mismatch in charge can set off a BRMIX warning there. The form and spin that it starts from were the lowest at this charge in HSE06, in a search of many sites, shapes and spins in our DFT code, on an earlier build, in which this charge is stable for some Fermi levels. That leaves out states whose carrier spreads into the host's bands. Such a search misses a lower form in about 4% of cases. r²SCAN relaxed that start, and moved each light atom (H#2 and O#1) by ±0.02 Å along three axes. The other force constants began as the perfect supercell's in r²SCAN, with guessed springs for new bonds. Those that a local mode needs were then calculated, by further moves along it, until at least 95% of it lay along calculated moves. That analysis is by our own code. To compare methods, r²SCAN, the screened hybrid HSE06 and the GGAs PBEsol and RPBE were each set to relax the defect in a cell of 64 sites with one k-point, and to move it there along the highest of those modes, up to three (only the highest of a degenerate set), allowing for a small change in their shape. All keep that one lattice. Each method's own would change its values. A stretch's anharmonic levels solve Schrödinger's equation on r²SCAN's curve along that mode alone. That leaves out its coupling to bends, rotation and the neighbours' own motion, which matters most for H between two atoms or in a strong hydrogen bond. There is no dispersion term, spin–orbit coupling, temperature or zero-point expansion of the lattice.", "lab_check": "For modes of H, r²SCAN passed a check against 43 measured lines, mostly stretches, in Si, Ge, III–V and II–VI compounds and oxides. Taking the anharmonic fundamental where one is given, it was 3.3% off on average and 12% at worst, and its changes between defects in one host were 15% off, with the right sign in all 61 that were over 3%. Ten of those stretches have only a harmonic value, which was 5% too high on average. With the same anharmonic shifts, HSE06 was about 4% off (mostly too high), PBEsol 6% (mostly too low) and RPBE 3%. For modes of heavier atoms, r²SCAN passed a check against 45 measured lines in semiconductors, with none in an oxide. It found no mode for one. Its harmonic values of the rest were 2.0% off on average and 9% at worst, and its changes between defects in one host were 8% off, with the right sign in 269 of the 270 that were over 3%. HSE06 was about 2% off, and PBEsol and RPBE 3 to 4% too low. Over both H and heavier atoms, 45 isotope shifts were 4.6% off. Most of the measured lines were read in abstracts, reviews and tables, and no mode in a gap of the host's bands was among them.", "known_error": "No larger cell was tried in this host. In silicon, a cell of this size with this k-mesh mostly gave wavenumbers up to 3% lower than one of 216 sites, and another structure for H beside Pt or Ag. Harder PAW files at 950 eV changed 115 defects' modes by 0.5% on average and 7% at most. Moving every atom changed three defects' by at most 0.2%. A mode near a band's edge can count as local in one cell and not in another, and one can be missed if it's weakly localised, above all in a gap, or if it lies mostly on a displaced neighbour. Under 1,000 cm⁻¹ HSE06's values, which come from its forces, are now and then rough. ", "definitions": "A local mode here lies outside the perfect crystal's phonon bands (over 1% above their top, or in a gap and 2.5% clear of them), and has at least 30% of its kinetic energy on the light atoms and their neighbours. The defect's other atoms may have modes of their own, which are given apart, and only where they were calculated and lie over 2% above the bands. The point group is that of the atoms within about 3 Å of the defect, to 0.05 Å. Modes that it makes degenerate are given as one, at their mean, since the cell's shape and its k-points can split them, and can lower the point group too. Wavenumbers are harmonic unless they're called anharmonic, and are for each element's commonest isotope. Whether a mode shows in infrared absorption or Raman scattering isn't calculated. A light atom's force constants and own wavenumbers are with every other atom held, along its three principal axes, and aren't lines of a spectrum. Its quartiles are those of the wavenumbers among which its kinetic energy along that axis is shared once all atoms move. Inside the host's bands these are rough, since they rest mostly on the perfect crystal's force constants, and are no sharp lines. A small v is a vacancy.", "notes": ["The perfect host's force constants were calculated with the PAW file Ge_d_GW in place of Ge_d.", "The partly guessed force constants suggest a further mode above the host's bands, on the defect's other atoms. It wasn't calculated, and may be false."], "structure_in_r²SCAN": {"shape": "One O lies between the sites, with 1 H at 0.98 Å, 1 Si at 1.72 Å and 1 Ge at 1.93 Å. One H lies between the sites, with 1 O at 0.98 Å, 3 Si at 2.25 to 2.66 Å and 3 Ge at 2.38 to 2.62 Å. Those two atoms are 0.98 Å apart. Of the host's other atoms, these have drawn apart: Ge–Si from 2.40 to 3.49 Å.", "point_group": "C1", "atoms_Å": {"O#1": "0.000 0.000 0.000", "H#2": "-0.739 0.022 0.641", "Si#3": "1.347 0.875 0.624", "Ge#4": "-0.604 -1.161 -1.425", "Ge#5": "2.530 1.998 -1.092", "Ge#6": "2.594 -0.784 1.766"}, "largest_force_left_eV/Å": 0.008}, "electrons_in_r²SCAN": {"net_spin_μB": 0, "least_gap_within_one_spin_at_the_k_point_eV": 1.14, "energies_of_other_net_spins_above_it_unrelaxed_with_64_sites_and_one_k_point_eV": {"2 μB": 1.29}}, "top_of_the_host's_phonon_bands_in_r²SCAN": "416 cm⁻¹, from the force constants of a perfect cell of 216 sites.", "local_modes": [{"r²SCAN_wavenumber_cm⁻¹": 3416, "degeneracy": 1, "lies": "721% above the host's phonon bands", "motion": "It mainly stretches O#1–H#2.", "shares_of_its_kinetic_energy": {"H#2": 0.94, "O#1": 0.06}, "moves_for_a_longest_of_1": {"O#1": "0.05 0.00 -0.04", "H#2": "-0.76 0.03 0.65"}, "changes_of_bonds_with_those_moves": {"O#1–H#2": 1.06}, "direction_of_H#2's_move": "5° from a ⟨110⟩ direction", "isotopes_in_r²SCAN": [{"change": "D in place of H at H#2", "wavenumber_cm⁻¹": 2487, "shift_cm⁻¹": -928.4, "ratio_of_H's_to_D's": 1.373}, {"change": "¹⁸O in place of ¹⁶O at O#1", "wavenumber_cm⁻¹": 3404, "shift_cm⁻¹": -11.3}], "anharmonic_in_r²SCAN": {"fundamental_cm⁻¹": 3136, "change_from_the_harmonic_%": -8.2, "first_overtone_cm⁻¹": 5948, "fundamental_with_D_cm⁻¹": 2342, "ratio_of_H's_to_D's": 1.339, "change_in_O#1–H#2_in_Å_and_energy_in_eV": ["-0.260 2.944", "-0.130 0.490", "0.000 0.000", "0.130 0.244", "0.260 0.692", "0.390 1.100", "0.519 1.382", "0.649 1.534"]}, "by_method_with_64_sites_and_one_k_point_cm⁻¹": {"r²SCAN": 3410, "HSE06": 3494, "PBEsol": 3174, "RPBE": 3285}, "methods'_range_as_%_of_their_mean": 9.6}, {"r²SCAN_wavenumber_cm⁻¹": 1131, "degeneracy": 1, "lies": "172% above the host's phonon bands", "motion": "H#2 moves across its bond to O#1: a bend, or wag.", "shares_of_its_kinetic_energy": {"H#2": 0.94, "O#1": 0.06}, "moves_for_a_longest_of_1": {"O#1": "0.03 0.04 0.04", "H#2": "-0.53 -0.61 -0.59"}, "direction_of_H#2's_move": "4° from a ⟨111⟩ direction", "isotopes_in_r²SCAN": [{"change": "D in place of H at H#2", "no_value": "It then mixes with other modes, or no longer counts as local."}, {"change": "¹⁸O in place of ¹⁶O at O#1", "wavenumber_cm⁻¹": 1127, "shift_cm⁻¹": -3.3}], "by_method_with_64_sites_and_one_k_point_cm⁻¹": {"r²SCAN": 1122, "HSE06": 1135, "PBEsol": 1039, "RPBE": 1057}, "methods'_range_as_%_of_their_mean": 8.8}, {"r²SCAN_wavenumber_cm⁻¹": 754, "degeneracy": 1, "lies": "81% above the host's phonon bands", "shares_of_its_kinetic_energy": {"O#1": 0.72, "Si#3": 0.24, "H#2": 0.04}, "moves_for_a_longest_of_1": {"O#1": "-0.70 -0.55 -0.46", "H#2": "-0.59 -0.58 -0.35", "Si#3": "0.35 0.21 0.14"}, "changes_of_bonds_with_those_moves": {"O#1–Si#3": 1.42, "O#1–Ge#4": -0.92}, "direction_of_O#1's_move": "10° from a ⟨111⟩ direction", "isotopes_in_r²SCAN": [{"change": "D in place of H at H#2", "wavenumber_cm⁻¹": 723, "shift_cm⁻¹": -31.3, "ratio_of_H's_to_D's": 1.043}, {"change": "¹⁸O in place of ¹⁶O at O#1", "wavenumber_cm⁻¹": 723, "shift_cm⁻¹": -30.9}, {"change": "³⁰Si in place of ²⁸Si at Si#3", "wavenumber_cm⁻¹": 748, "shift_cm⁻¹": -5.9}], "by_method_with_64_sites_and_one_k_point_cm⁻¹": {"r²SCAN": 752, "HSE06": 756, "PBEsol": 719, "RPBE": 716}, "methods'_range_as_%_of_their_mean": 5.5}, {"r²SCAN_wavenumber_cm⁻¹": 472, "degeneracy": 1, "lies": "13% above the host's phonon bands", "shares_of_its_kinetic_energy": {"Si#3": 0.37, "O#1": 0.36, "Ge#4": 0.09, "H#2": 0.05, "Ge#5": 0.02}, "moves_for_a_longest_of_1": {"O#1": "-0.24 0.24 0.58", "H#2": "-0.37 0.85 0.37", "Si#3": "0.46 0.14 -0.18", "Ge#4": "0.02 -0.08 -0.13", "Ge#5": "-0.03 -0.02 0.07"}, "changes_of_bonds_with_those_moves": {"O#1–Si#3": 0.22, "O#1–Ge#4": 0.64}, "direction_of_O#1's_move": "24° from a ⟨111⟩ direction", "isotopes_in_r²SCAN": [{"change": "D in place of H at H#2", "wavenumber_cm⁻¹": 463, "shift_cm⁻¹": -8.9, "ratio_of_H's_to_D's": 1.019}, {"change": "¹⁸O in place of ¹⁶O at O#1", "wavenumber_cm⁻¹": 462, "shift_cm⁻¹": -9.2}, {"change": "³⁰Si in place of ²⁸Si at Si#3", "wavenumber_cm⁻¹": 466, "shift_cm⁻¹": -5.7}]}, {"r²SCAN_wavenumber_cm⁻¹": 263, "degeneracy": 1, "lies": "in the gap between the host's phonon bands, from 244 to 345 cm⁻¹", "shares_of_its_kinetic_energy": {"O#1": 0.34, "Si#3": 0.25, "Ge#5": 0.13, "Ge#6": 0.08, "H#2": 0.02}, "moves_for_a_longest_of_1": {"O#1": "0.89 0.08 -0.43", "H#2": "0.87 0.12 -0.47", "Si#3": "0.47 0.36 0.25", "Ge#4": "-0.09 -0.02 0.04", "Ge#5": "-0.20 -0.15 0.13", "Ge#6": "-0.16 0.07 -0.13"}, "direction_of_O#1's_move": "20° from a ⟨110⟩ direction", "isotopes_in_r²SCAN": [{"change": "D in place of H at H#2", "wavenumber_cm⁻¹": 260, "shift_cm⁻¹": -2.8, "ratio_of_H's_to_D's": 1.011}, {"change": "¹⁸O in place of ¹⁶O at O#1", "wavenumber_cm⁻¹": 257, "shift_cm⁻¹": -5.2}]}], "light_atoms_in_r²SCAN": [{"atom": "H#2", "neighbours_Å": {"O#1": 0.979}, "principal_axes": [{"axis": "-0.76 0.03 0.65", "force_constant_eV/Å²": 40.7, "own_wavenumber_cm⁻¹": 3314, "quartiles_cm⁻¹": [3420, 3420, 3420]}, {"axis": "-0.52 -0.61 -0.59", "force_constant_eV/Å²": 4.52, "own_wavenumber_cm⁻¹": 1105, "quartiles_cm⁻¹": [1130, 1130, 1130]}, {"axis": "-0.38 0.79 -0.48", "force_constant_eV/Å²": 0.45, "own_wavenumber_cm⁻¹": 349, "quartiles_cm⁻¹": [340, 350, 360]}], "harmonic_zero_point_energy_saved_by_D_meV": 84}, {"atom": "O#1", "neighbours_Å": {"H#2": 0.979, "Si#3": 1.724, "Ge#4": 1.935}, "principal_axes": [{"axis": "0.83 0.05 -0.56", "force_constant_eV/Å²": 48.2, "own_wavenumber_cm⁻¹": 906, "quartiles_cm⁻¹": [260, 260, 470]}, {"axis": "0.43 0.57 0.70", "force_constant_eV/Å²": 28.7, "own_wavenumber_cm⁻¹": 699, "quartiles_cm⁻¹": [470, 750, 750]}, {"axis": "0.35 -0.82 0.46", "force_constant_eV/Å²": 1.71, "own_wavenumber_cm⁻¹": 171, "quartiles_cm⁻¹": [50, 160, 170]}]}], "bonds_by_method_with_64_sites_and_one_k_point_Å": {"O#1–H#2": {"r²SCAN": 0.98, "HSE06": 0.976, "PBEsol": 1.0, "RPBE": 0.989}}, "host_crystal": {"primitive_cell_Å": ["2.7734 -2.7734 0.0000", "-2.7734 0.0000 -2.7734", "2.7734 2.7734 0.0000"], "supercell_matrices": {"64 sites": [[2, 4, 2], [2, 0, 2], [2, 0, -2]]}}, "run_times": ["r²SCAN relaxation, force constants and local modes, in VASP, in the small cell, on a 2×2×2 k-mesh (66 atoms): 7,682 s on 32 vCPUs (AMD EPYC).", "r²SCAN relaxation and displacements, in VASP, in the small cell (66 atoms): 1,252 s on 16 vCPUs (AMD EPYC).", "HSE06 relaxation and displacements, in VASP, in the small cell (66 atoms): 2,339 s on 32 vCPUs (AMD EPYC).", "PBEsol relaxation and displacements, in VASP, in the small cell (66 atoms): 691 s on 16 vCPUs (Intel Xeon).", "RPBE relaxation and displacements, in VASP, in the small cell (66 atoms): 423 s on 16 vCPUs (AMD EPYC).", "r²SCAN single point at another spin, in VASP, in the small cell (66 atoms): 306 s on 16 vCPUs (AMD EPYC)."]}